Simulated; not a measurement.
{"material": "Pm-3m YPt₃(110) on P4₂/mnm MnF₂(100)", "family": "metals on semiconductors and insulators", "design": {"substrate": "MnF2", "film": "YPt3", "fit": 1}, "method": "One abrupt interface between two stoichiometric slabs in vacuum, at 0 K, with the film strained to the substrate. Indices are on the axes of each space group's standard setting. Each crystal was relaxed beforehand in r²SCAN+rVV10 in VASP. The learned potential PET-MAD ranked its faces and endings, and with D3 chose the arrangement, and but for magnetic metals and some other magnets set the film's thinning and inner displacements and each slab's far face, which DFT holds as they are. r²SCAN+rVV10 in our DFT code (PAW, 480 eV, dipole correction) relaxed up to 6 Å on each side of the interface, and the same atoms of each slab alone, for up to three pairs of endings. The values are those of the pair with the highest work of separation less the cost of its two cuts, which is the potential's less what the bare slabs gain in DFT. Band edges are those of the unstrained bulk crystals in HSE06, plus any spin–orbit shift from r²SCAN in VASP, lined up by the atoms' potentials in each slab's middle, and followed to the interface along any field there.", "check_against_measurements": {"summary": "The barriers were compared with published measurements on 249 pairs, whatever face was measured and with a pair's two barriers related by its measured gap, and were 0.45 eV off for electrons and 0.53 for holes (root mean square), with the largest misses on wide gaps. Their differences between two substrates under one metal beat predicting none, though for electrons only narrowly without the gaps of over 5 eV, but those between two metals on one substrate didn't: they were 0.44 eV off against 0.38, though 70% of those measured at 0.2 eV or more had the right sign. The works were compared with those of 62 pairs, mostly from liquid drops on ceramics or glass and then raised by 28% (the median by which the solid metals' calculated surface energies exceed their liquids' measured surface tensions), and were 0.76 J/m² too high on average, most of all on nitrides, SiC and diamond, and their differences were worse than predicting none (1.04 against 0.54 J/m²). The dipole is unchecked. Where two metals' barriers were calculated to differ by 0.65 eV or more, the measured difference was typically a third of that, so a ranking of metals is the calculation's, and may not hold in real contacts. The 25 electron barriers that were calculated at 0.6 eV or less, with 1.5 eV or more for holes, were 0.5 eV too low on average. About a fifth of the library was added after this comparison: most of its magnets, ordered alloys and semimetals, every crystal of over 24 atoms, and those with Pr, Nd or a noble gas. Eleven electron barriers with those metals, seven of them Cr's, were then 0.77 eV off, or 0.43 without Cr on BN, which was 2.2 eV too low. Three more were stopped unfinished.", "properties": {"electron barrier": {"bar": "missed, with an error in a change of substrate of 0.63 eV, against a bar of 0.40 and 1.31 for predicting no change", "least_change_taken_as_resolved": "0.65 eV"}, "hole barrier": {"bar": "missed, with an error in a change of substrate of 0.80 eV, against a bar of 0.40 and 1.71 for predicting no change", "least_change_taken_as_resolved": "0.8 eV"}}, "failed": {"a barrier's change between two metals on one substrate": "an error of 0.44 eV, against a bar of 0.40 and 0.38 for predicting no change", "work of separation": "an error in a change of 1.04 J/m², against a bar of 0.45 and 0.54 for predicting no change"}}, "known_limit": "Against measurements of liquid metals on crystals with a gap, this method's works of separation did worse than predicting no change. They are those of ideal, clean faces, and can be many times the measured ones, above all on diamond, SiC and nitrides.", "warnings": ["HSE06 can miss a magnet's gap by over 1 eV. It makes those of iron(III)'s and chromium(III)'s oxides too wide, and those of manganese(II)'s compounds too narrow.", "Nothing tests how far the two crystals would react in time, or whether this interface could be grown. Other faces, endings or oxygen contents can give very different values."], "caution": "Some of these results are doubtful; see the notes after them.", "substrate": {"formula": "MnF2", "space_group": "P4_2/mnm", "lattice_lengths_A": [4.835, 4.835, 3.29], "face": "(100)", "cells_in_the_ending": 1, "outer_planes_before_relaxing": "F, Mn at 0.9 Å, F at 1.9 Å, F at 2.4 Å", "on_the_relaxed_bare_face": "each element's outermost atom lies at a depth of 0.0 Å for F and 0.9 Å for Mn", "space_group_note": "The group is that without the spins. The cell was relaxed in a magnetic order of lower symmetry.", "hse06_gap_eV": 4.82, "r2scan_rvv10_gap_without_spin_orbit_coupling_eV": 2.88, "spin_orbit_coupling_included": false, "bare_ionisation_energy_eV": 7.56, "bare_electron_affinity_eV": 2.74}, "film": {"formula": "YPt3", "space_group": "Pm-3m", "lattice_lengths_A": [4.088, 4.088, 4.088], "face": "(110)", "cells_in_the_ending": 1, "outer_planes_before_relaxing": "Pt, YPt at 1.4 Å, Pt₂ at 2.9 Å (the cut goes through a plane of Pt₂, and leaves it partly filled, with Pt)", "on_the_relaxed_bare_face": "each element's outermost atom lies at a depth of 0.0 Å for Pt and 1.0 Å for Y", "note": "The lattice lengths are the unstrained crystal's, and the bare levels the strained film's.", "bare_work_function_eV": 4.18}, "fit": "2 cells of YPt₃(110) on 3 of MnF₂(100), with [1-10] along [01-1], in 47.7 Å² and 104 atoms; the film is strained by +2.4% and −1.5% in the plane and −0.1% along its normal", "values": {"electron_barrier_eV": 2.45, "hole_barrier_eV": 2.37, "work_of_separation_J_per_m2": 1.65, "shortest_distance_across_A": 2.19, "interface_dipole_eV": -1.01}, "standard_errors": {}, "definitions": {"electron_barrier_eV": "The substrate's conduction edge less the Fermi level.", "hole_barrier_eV": "The Fermi level less the substrate's valence edge.", "work_of_separation_J_per_m2": "The energy to part the interface into two relaxed slabs, with the film still strained.", "shortest_distance_across_A": "The shortest distance between an atom of the substrate and one of the film.", "interface_dipole_eV": "How far joining raises the film's levels against the substrate's, from where a common vacuum level puts them."}, "search": ["the learned potential PET-MAD, with D3's dispersion, relaxed 32 placings of 3 pairs of endings, and has a work of separation of 1.31 J/m² for this one", "MnF₂ ends, before relaxing and in one cell of its face, in F, Mn at 0.9 Å, F at 1.9 Å, F at 2.4 Å", "YPt₃ ends, before relaxing and in one cell of its face, in Pt, YPt at 1.4 Å, Pt₂ at 2.9 Å (the cut goes through a plane of Pt₂, and leaves it partly filled, with Pt)", "the potential has no spin, and was given Zn in place of Mn", "in the search, magnetic MnF₂ kept its bulk's structure throughout"], "other_endings": ["in the same DFT with YPt₃ ending in YPt, Pt₂ at 1.4 Å, YPt at 2.9 Å, which ranks 0.63 J/m² behind: electron barrier 1.84 eV, hole barrier 2.98 eV, dipole −1.36 eV and work of separation 0.98 J/m², with a bare work function of 3.23 eV for YPt₃ and Y–F nearest across (its joined cell's furthest atom, of F, moved 0.66 Å)", "in the same DFT with YPt₃ ending in Pt₂, YPt at 1.4 Å, Pt₂ at 2.9 Å, which ranks 0.63 J/m² behind: electron barrier 2.97 eV, hole barrier 1.85 eV, dipole −0.83 eV and work of separation 0.98 J/m², with a bare work function of 4.88 eV for YPt₃ and Pt–F nearest across (its joined cell's furthest atom, of F, moved 0.85 Å)"], "bonding": "shortest distance across 2.19 Å (Y–F, the film's atom first); contacts within 1.17 times their covalent radii and 0.7 Å of both atoms' shortest: Y–F 8.4 per nm² at 2.19–2.40 Å, Pt–Mn 8.4 per nm² at 2.58–2.86 Å", "magnetism": ["bulk MnF₂ is antiferromagnetic, with 4.6 µB on Mn, which came lowest from 7 collinear starts in VASP's r²SCAN before it was relaxed, by 15 meV for each magnetic atom; longer and non-collinear orders weren't tried, and the real crystal's may differ", "in our DFT code's spheres, which differ from VASP's, its magnetic atoms nearest the interface have 4.0 µB on Mn, against 4.1 µB on Mn at the bare face; inside the slab they have 4.2 µB on Mn", "MnF₂'s cells are counted as magnetic ones, and its slab's moments needn't cancel", "with spins started as in the bulk, the joined cell has −0.9 µB, and its parts 0.0"], "moments_of_the_structures_atoms_bohr_magnetons": [-0.07, -4.18, -0.02, 0.02, 4.2, 0.03, -0.03, -4.2, -0.03, 0.03, 4.2, 0.03, -0.03, -4.2, -0.03, 0.03, 4.2, 0.03, -0.03, -4.21, -0.02, 0.03, 4.01, 0.04, -0.07, -4.18, -0.02, 0.02, 4.2, 0.03, -0.03, -4.2, -0.03, 0.03, 4.2, 0.03, -0.03, -4.2, -0.03, 0.03, 4.2, 0.03, -0.03, -4.18, -0.03, 0.02, 3.99, 0.04, -0.07, -4.18, -0.02, 0.02, 4.2, 0.03, -0.03, -4.2, -0.03, 0.03, 4.2, 0.03, -0.03, -4.2, -0.03, 0.03, 4.19, 0.03, -0.03, -4.19, -0.03, 0.02, 4.02, 0.02, -0.0, -0.0, -0.0, 0.0, 0.01, -0.0, 0.0, -0.0, 0.03, 0.0, -0.0, 0.02, -0.0, -0.0, -0.04, 0.05, 0.0, -0.0, -0.01, -0.01, 0.01, -0.0, 0.0, 0.0, -0.02, 0.0, 0.01, -0.04, -0.0, -0.0, 0.01, 0.09], "structure": {"cell_A": [[3.29, 4.835, 0.0], [-6.579, 4.835, 0.0], [0.0, 0.0, 44.8]], "symbols": "F Mn F F Mn F F Mn F F Mn F F Mn F F Mn F F Mn F F Mn F F Mn F F Mn F F Mn F F Mn F F Mn F F Mn F F Mn F F Mn F F Mn F F Mn F F Mn F F Mn F F Mn F F Mn F F Mn F F Mn F Pt Y Pt Pt Pt Y Pt Pt Pt Y Pt Pt Pt Y Pt Pt Pt Y Pt Pt Pt Y Pt Pt Pt Y Pt Pt Pt Y Pt Pt", "substrate_atoms": 72, "positions_from_the_learned_potential_A": [[-3.29, 6.31, 6.94], [-1.64, 7.25, 7.89], [-3.29, 8.2, 8.83], [-1.64, 5.78, 9.36], [-3.29, 9.67, 10.3], [-4.93, 3.89, 11.25], [-3.29, 6.31, 11.77], [-1.64, 7.25, 12.72], [-3.29, 8.2, 13.67], [-1.64, 5.78, 14.19], [-3.29, 9.67, 15.14], [-4.93, 3.89, 16.09], [-3.29, 6.31, 16.61], [-1.64, 7.25, 17.56], [-3.29, 8.2, 18.5], [-1.64, 5.78, 19.03], [0.0, 0.0, 19.97], [-4.93, 3.89, 20.92], [-3.29, 6.31, 21.44], [-1.64, 7.25, 22.39], [-3.29, 8.2, 23.34], [-1.64, 5.78, 23.86], [-3.29, 4.84, 24.81], [-4.93, 3.89, 25.76], [-0.0, 1.47, 6.94], [1.64, 2.42, 7.89], [0.0, 3.37, 8.83], [-4.93, 5.78, 9.36], [-0.0, 4.84, 10.3], [1.64, 3.89, 11.25], [-0.0, 1.47, 11.77], [1.64, 2.42, 12.72], [0.0, 3.37, 13.67], [-4.93, 5.78, 14.19], [-0.0, 4.84, 15.14], [1.64, 3.89, 16.09], [-0.0, 1.47, 16.61], [1.64, 2.42, 17.56], [0.0, 3.37, 18.5], [-4.93, 5.78, 19.03], [-0.0, 4.84, 19.97], [1.64, 3.89, 20.92], [0.0, 1.47, 21.44], [1.64, 2.42, 22.39], [-0.0, 3.37, 23.34], [-4.93, 5.78, 23.86], [0.0, 0.0, 24.81], [1.64, 3.89, 25.76], [0.0, 6.31, 6.94], [-1.64, 2.42, 7.89], [-3.29, 3.37, 8.83], [1.64, 5.78, 9.36], [-3.29, 4.84, 10.3], [-1.64, 3.89, 11.25], [0.0, 6.31, 11.77], [-1.64, 2.42, 12.72], [-3.29, 3.37, 13.67], [1.64, 5.78, 14.19], [-3.29, 4.84, 15.14], [-1.64, 3.89, 16.09], [0.0, 6.31, 16.61], [-1.64, 2.42, 17.56], [-3.29, 3.37, 18.5], [1.64, 5.78, 19.03], [-3.29, 4.84, 19.97], [-1.64, 3.89, 20.92], [0.0, 6.31, 21.44], [-1.64, 2.42, 22.39], [-3.29, 3.37, 23.34], [1.64, 5.78, 23.86], [-0.0, 4.84, 24.81], [-1.64, 3.89, 25.76], [2.29, 5.07, 37.86], [-0.39, 4.74, 36.87], [-1.97, 2.37, 36.61], [0.45, 2.28, 35.31], [2.05, 4.64, 35.24], [-2.04, 2.24, 33.8], [-0.41, 4.63, 33.89], [2.08, 4.66, 32.4], [0.43, 2.25, 32.4], [-0.4, 4.66, 31.0], [-2.08, 2.25, 30.88], [0.36, 2.22, 29.51], [2.13, 4.75, 29.57], [-2.01, 2.42, 27.77], [-0.14, 4.76, 28.2], [0.52, 2.08, 26.79], [-1.0, 7.49, 37.86], [-3.68, 7.15, 36.87], [-5.26, 4.79, 36.61], [-2.84, 4.7, 35.31], [-1.24, 7.05, 35.24], [-5.33, 4.66, 33.8], [-3.7, 7.05, 33.89], [-1.21, 7.08, 32.4], [-2.86, 4.66, 32.4], [-3.69, 7.06, 31.02], [-5.32, 4.63, 30.91], [-2.88, 4.6, 29.53], [-1.21, 7.07, 29.45], [-5.25, 4.57, 27.86], [-3.79, 7.28, 28.29], [-2.38, 5.63, 27.07]], "relaxed_positions_A": [[-3.29, 6.31, 6.94], [-1.64, 7.25, 7.89], [-3.29, 8.2, 8.83], [-1.64, 5.78, 9.36], [-3.29, 9.67, 10.3], [-4.93, 3.89, 11.25], [-3.29, 6.31, 11.77], [-1.64, 7.25, 12.72], [-3.29, 8.2, 13.67], [-1.64, 5.78, 14.19], [-3.29, 9.67, 15.14], [-4.93, 3.89, 16.09], [-3.29, 6.31, 16.61], [-1.64, 7.25, 17.56], [-3.29, 8.2, 18.5], [-1.64, 5.78, 19.03], [0.0, 0.0, 19.97], [-4.93, 3.91, 20.95], [-3.26, 6.33, 21.4], [-1.64, 7.27, 22.44], [-3.36, 8.26, 23.2], [-1.71, 5.66, 23.78], [-3.3, 4.8, 24.93], [-5.09, 3.24, 25.32], [0.0, 1.47, 6.94], [1.64, 2.42, 7.89], [0.0, 3.37, 8.83], [-4.93, 5.78, 9.36], [0.0, 4.84, 10.3], [1.64, 3.89, 11.25], [0.0, 1.47, 11.77], [1.64, 2.42, 12.72], [0.0, 3.37, 13.67], [-4.93, 5.78, 14.19], [0.0, 4.84, 15.14], [1.64, 3.89, 16.09], [0.0, 1.47, 16.61], [1.64, 2.42, 17.56], [0.0, 3.37, 18.5], [-4.93, 5.78, 19.03], [0.0, 4.84, 19.97], [1.63, 3.88, 20.89], [-0.02, 1.47, 21.45], [1.64, 2.39, 22.32], [0.03, 3.3, 23.45], [-4.83, 5.65, 23.7], [0.1, 0.0, 24.67], [1.8, 4.17, 25.78], [0.0, 6.31, 6.94], [-1.64, 2.42, 7.89], [-3.29, 3.37, 8.83], [1.64, 5.78, 9.36], [-3.29, 4.84, 10.3], [-1.64, 3.89, 11.25], [0.0, 6.31, 11.77], [-1.64, 2.42, 12.72], [-3.29, 3.37, 13.67], [1.64, 5.78, 14.19], [-3.29, 4.84, 15.14], [-1.64, 3.89, 16.09], [0.0, 6.31, 16.61], [-1.64, 2.42, 17.56], [-3.29, 3.37, 18.5], [1.64, 5.78, 19.03], [-3.29, 4.84, 19.97], [-1.64, 3.87, 20.94], [-0.01, 6.31, 21.46], [-1.65, 2.42, 22.43], [-3.26, 3.38, 23.38], [1.65, 5.74, 23.84], [-0.11, 4.81, 24.84], [-3.08, 1.46, 26.26], [2.96, 3.41, 37.65], [0.28, 3.08, 36.66], [-1.31, 0.72, 36.4], [1.11, 0.62, 35.1], [2.71, 2.98, 35.03], [-1.38, 0.58, 33.59], [0.25, 2.97, 33.68], [2.74, 3.01, 32.19], [1.09, 0.59, 32.19], [0.27, 2.99, 30.84], [-1.4, 0.56, 30.67], [1.08, 0.55, 29.3], [2.8, 3.09, 29.32], [-1.45, 0.6, 27.62], [0.29, 3.01, 28.1], [1.33, 1.11, 26.68], [-0.33, 5.83, 37.65], [-3.01, 5.5, 36.66], [-4.6, 3.14, 36.4], [-2.18, 3.04, 35.1], [-0.58, 5.4, 35.03], [-4.67, 3.0, 33.59], [-3.04, 5.39, 33.68], [-0.55, 5.42, 32.19], [-2.2, 3.01, 32.19], [-3.03, 5.41, 30.79], [-4.65, 2.98, 30.63], [-2.21, 2.95, 29.31], [-0.56, 5.42, 29.3], [-4.5, 3.01, 27.41], [-2.99, 5.74, 27.99], [-1.7, 3.96, 26.77]], "largest_force_eV_per_A": 0.091}, "notes_on_the_results": {"warnings": ["The joined cell has rearranged, moving an atom of F in MnF₂ by 2.9 Å, and another search could end elsewhere.", "The crystals have begun to react or mix, and the values include that. These atoms have lost at least half of their shortest bonds to their own crystal, and are bonded to the other: 1 F of MnF₂ (from Mn to Y).", "Relaxation hadn't settled in the joined cell (0.09 eV/Å)."]}, "run_times": ["structure search with the learned potential PET-MAD and D3 (104 atoms): 114 s on 16 vCPUs (AMD EPYC).", "r²SCAN+rVV10 potentials and edges of a bulk crystal in our DFT code (6 atoms): 6 s on 16 vCPUs (AMD EPYC).", "HSE06 band edges of a bulk crystal in our DFT code (6 atoms): 20 s on 16 vCPUs (Intel Xeon).", "r²SCAN+rVV10 relaxation of a slab in our DFT code, 10 runs (32 to 104 atoms): 41 to 3,848 s each on 16 vCPUs (AMD EPYC, Intel Xeon).", "r²SCAN+rVV10 single point of a slab in our DFT code, 2 runs (104 atoms): 162 to 285 s each on 60 vCPUs (Intel Xeon).", "r²SCAN+rVV10 single point of a slab in our DFT code, 4 runs (32 to 72 atoms): 44 to 142 s each on 16 vCPUs (Intel Xeon).", "r²SCAN+rVV10 single point of a slab in our DFT code (104 atoms): 1,039 s on 60 vCPUs (AMD EPYC)."]}